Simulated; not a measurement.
{"material": "Fm-3m LaBi(100) on P3₁21 GeO₂(10-11)", "family": "metals on semiconductors and insulators", "design": {"substrate": "GeO2 P3_121", "film": "LaBi", "fit": 1}, "method": "One abrupt interface between two stoichiometric slabs in vacuum, at 0 K, with the film strained to the substrate. Indices are on the axes of each space group's standard setting. Each crystal was relaxed beforehand in r²SCAN+rVV10 in VASP. The learned potential PET-MAD ranked its faces and endings, and with D3 chose the arrangement, and but for magnetic metals and some other magnets set the film's thinning and inner displacements and each slab's far face, which DFT holds as they are. r²SCAN+rVV10 in our DFT code (PAW, 480 eV, dipole correction) relaxed up to 6 Å on each side of the interface, and the same atoms of each slab alone, for up to three pairs of endings. The values are those of the pair with the highest work of separation less the cost of its two cuts, which is the potential's less what the bare slabs gain in DFT. That pair's bare substrate is then looked up in a table, made once beforehand, of the slabs that this library's calculations relaxed for the same cut of that face. The lowest in the same cell and on the same k-mesh is taken, unless one on another mesh, or in a smaller cell that tiles this one, is clearly lower. Any with more paired anions is passed over. The table's slab is run as it stands, in this cell and on this k-mesh, and here it's 0.43 J/m² lower than the search's own. So the work of separation, the substrate's bare levels and the dipole are that slab's. The bare film is the search's own, and may not be its lowest. The field that carries the joined cell's band edges to the interface is still fitted with the search's own slab. Band edges are those of the unstrained bulk crystals in HSE06, plus any spin–orbit shift, lined up by the atoms' potentials in each slab's middle, and followed to the interface along any field there. The spin–orbit shifts of GeO₂ are from r²SCAN in VASP.", "check_against_measurements": {"summary": "The barriers were compared with published measurements on 249 pairs, whatever face was measured and with a pair's two barriers related by its measured gap, and were 0.45 eV off for electrons and 0.53 for holes (root mean square), with the largest misses on wide gaps. Their differences between two substrates under one metal beat predicting none, though for electrons only narrowly without the gaps of over 5 eV, but those between two metals on one substrate didn't: they were 0.44 eV off against 0.38, though 70% of those measured at 0.2 eV or more had the right sign. The works were compared with those of 62 pairs, mostly from liquid drops on ceramics or glass and then raised by 28% (the median by which the solid metals' calculated surface energies exceed their liquids' measured surface tensions), and were 0.76 J/m² too high on average, most of all on nitrides, SiC and diamond, and their differences were worse than predicting none (1.04 against 0.54 J/m²). The dipole is unchecked. Where two metals' barriers were calculated to differ by 0.65 eV or more, the measured difference was typically a third of that, so a ranking of metals is the calculation's, and may not hold in real contacts. The 25 electron barriers that were calculated at 0.6 eV or less, with 1.5 eV or more for holes, were 0.5 eV too low on average. About a fifth of the library was added after this comparison: most of its magnets, ordered alloys and semimetals, every crystal of over 24 atoms, and those with Pr, Nd or a noble gas. Eleven electron barriers with those metals, seven of them Cr's, were then 0.77 eV off, or 0.43 without Cr on BN, which was 2.2 eV too low. Three more were stopped unfinished.", "properties": {"electron barrier": {"bar": "missed, with an error in a change of substrate of 0.63 eV, against a bar of 0.40 and 1.31 for predicting no change", "least_change_taken_as_resolved": "0.65 eV"}, "hole barrier": {"bar": "missed, with an error in a change of substrate of 0.80 eV, against a bar of 0.40 and 1.71 for predicting no change", "least_change_taken_as_resolved": "0.8 eV"}}, "failed": {"a barrier's change between two metals on one substrate": "an error of 0.44 eV, against a bar of 0.40 and 0.38 for predicting no change", "work of separation": "an error in a change of 1.04 J/m², against a bar of 0.45 and 0.54 for predicting no change"}}, "known_limit": "Against measurements of liquid metals on crystals with a gap, this method's works of separation did worse than predicting no change. They are those of ideal, clean faces, and can be many times the measured ones, above all on diamond, SiC and nitrides.", "warnings": ["Nothing tests how far the two crystals would react in time, or whether this interface could be grown. Other faces, endings or oxygen contents can give very different values."], "caution": "Some of these results are doubtful; see the notes after them.", "substrate": {"formula": "GeO2", "space_group": "P3_121", "lattice_lengths_A": [4.927, 4.927, 5.651], "face": "(10-11)", "cells_in_the_ending": 1, "outer_planes_before_relaxing": "O, GeO at 0.9 Å, GeO₂ at 1.3 Å, GeO at 1.8 Å", "on_the_relaxed_bare_face": "each element's outermost atom lies at a depth of 0.0 Å for O and 1.1 Å for Ge", "hse06_gap_eV": 5.43, "r2scan_rvv10_gap_without_spin_orbit_coupling_eV": 4.14, "spin_orbit_coupling_included": true, "bare_ionisation_energy_eV": 9.53, "bare_electron_affinity_eV": 4.1}, "film": {"formula": "LaBi", "space_group": "Fm-3m", "lattice_lengths_A": [6.63, 6.63, 6.63], "face": "(100)", "cells_in_the_ending": 1, "outer_planes_before_relaxing": "LaBi, LaBi at 3.3 Å", "on_the_relaxed_bare_face": "each element's outermost atom lies at a depth of 0.0 Å for Bi and 0.2 Å for La", "note": "The lattice lengths are the unstrained crystal's, and the bare levels the strained film's.", "bare_work_function_eV": 3.74}, "fit": "5 cells of LaBi(100) on 3 of GeO₂(10-11), with [01-3] along [1-10-1], in 104.7 Å² and 202 atoms; the film is strained by −0.3% and −4.5% in the plane and +0.4% along its normal", "values": {"electron_barrier_eV": 0.31, "hole_barrier_eV": 5.12, "work_of_separation_J_per_m2": 1.38, "shortest_distance_across_A": 2.18, "interface_dipole_eV": -0.68}, "standard_errors": {"electron_barrier_eV": 0.2, "hole_barrier_eV": 0.2, "interface_dipole_eV": 0.2}, "definitions": {"electron_barrier_eV": "The substrate's conduction edge less the Fermi level.", "hole_barrier_eV": "The Fermi level less the substrate's valence edge.", "work_of_separation_J_per_m2": "The energy to part the interface into two relaxed slabs, with the film still strained.", "shortest_distance_across_A": "The shortest distance between an atom of the substrate and one of the film.", "interface_dipole_eV": "How far joining raises the film's levels against the substrate's, from where a common vacuum level puts them.", "standard_errors": "Rough allowances for tied endings, a field in a slab, charge in r²SCAN's bands or a semimetal's gap on the k-mesh. They aren't statistical, and leave out the method's own error."}, "search": ["the learned potential PET-MAD, with D3's dispersion, relaxed 32 placings, and has a work of separation of 2.19 J/m² for this one, against its own bare slabs", "GeO₂ ends, before relaxing and in one cell of its face, in O, GeO at 0.9 Å, GeO₂ at 1.3 Å, GeO at 1.8 Å", "LaBi ends, before relaxing and in one cell of its face, in LaBi, LaBi at 3.3 Å"], "other_endings": [], "bonding": "shortest distance across 2.18 Å (La–O, the film's atom first); contacts within 1.17 times their covalent radii and 0.7 Å of both atoms' shortest: La–O 11.5 per nm² at 2.18–2.80 Å, Bi–Ge 1.0 per nm² at 2.72 Å, La–Ge 1.0 per nm² at 3.13 Å", "structure": {"cell_A": [[-7.391, -7.081, 0.0], [7.391, -7.081, 0.0], [0.0, 0.0, 44.8]], "symbols": "O O Ge O Ge O Ge O O O O Ge O Ge O Ge O O O O Ge O Ge O Ge O O O O Ge O Ge O Ge O O O O Ge O Ge O Ge O O O O Ge O Ge O Ge O O O O Ge O Ge O Ge O O O O Ge O Ge O Ge O O O O Ge O Ge O Ge O O O O Ge O Ge O Ge O O O O Ge O Ge O Ge O O O O Ge O Ge O Ge O O O O Ge O Ge O Ge O O O O Ge O Ge O Ge O O O O Ge O Ge O Ge O O O O Ge O Ge O Ge O O O O Ge O Ge O Ge O O O O Ge O Ge O Ge O O La Bi La Bi La Bi La Bi La Bi La Bi La Bi La Bi La Bi La Bi La Bi La Bi La Bi La Bi La Bi La Bi La Bi La Bi La Bi La Bi", "substrate_atoms": 162, "positions_from_the_learned_potential_A": [[-0.94, -5.15, 6.56], [-2.91, -3.05, 7.27], [1.49, -7.1, 8.66], [-0.14, -1.3, 7.86], [-1.86, -4.42, 7.72], [4.75, -7.35, 8.41], [3.93, -8.9, 8.31], [1.93, -5.46, 8.72], [-1.06, -3.73, 9.2], [3.9, -9.37, 10.02], [6.73, -7.45, 10.62], [-1.31, -4.34, 10.79], [-0.46, -5.86, 11.09], [0.34, -1.8, 11.26], [-2.89, -4.62, 11.48], [1.15, -6.08, 11.68], [-0.74, -3.03, 11.83], [3.76, -8.38, 12.61], [1.3, -6.62, 13.32], [-0.74, -4.89, 14.11], [3.56, -8.86, 14.29], [-3.02, -3.31, 14.58], [0.26, -6.21, 14.67], [-0.56, -2.03, 14.77], [-1.36, -3.56, 15.06], [4.19, -7.54, 15.23], [1.3, -5.81, 16.02], [-1.17, -4.05, 16.73], [4.19, -9.4, 17.52], [1.1, -6.29, 17.69], [-0.56, -0.74, 17.98], [-2.2, -3.64, 18.08], [-0.56, -6.54, 18.17], [3.56, -8.07, 18.46], [1.73, -4.97, 18.64], [-1.17, -3.23, 19.42], [3.76, -8.56, 20.13], [1.78, -6.82, 20.91], [-1.35, -3.72, 21.08], [-0.54, -5.23, 21.39], [0.25, -1.08, 21.46], [-3.0, -3.98, 21.63], [1.13, -5.5, 21.81], [-0.72, -2.4, 22.05], [3.76, -7.92, 22.86], [1.3, -6.09, 23.48], [-0.6, -4.15, 24.38], [3.59, -8.25, 24.54], [4.64, -9.51, 25.23], [0.41, -5.49, 24.84], [-0.06, -1.56, 25.23], [-1.07, -3.08, 25.75], [-0.7, -6.78, 25.43], [1.41, -5.17, 26.21], [3.99, -5.15, 6.56], [2.02, -3.05, 7.27], [6.42, -7.1, 8.66], [-2.61, -8.38, 7.86], [3.07, -4.42, 7.72], [-5.11, -7.35, 8.41], [1.46, -1.82, 8.31], [-0.54, -12.54, 8.72], [3.87, -3.73, 9.2], [1.43, -2.28, 10.02], [-3.12, -7.45, 10.62], [3.62, -4.34, 10.79], [4.47, -5.86, 11.09], [-2.12, -8.88, 11.26], [2.04, -4.62, 11.48], [6.08, -6.08, 11.68], [-3.2, -10.11, 11.83], [1.3, -1.3, 12.61], [6.22, -6.62, 13.32], [4.19, -4.89, 14.11], [1.1, -1.78, 14.29], [1.91, -3.31, 14.58], [5.19, -6.21, 14.67], [-3.02, -9.11, 14.77], [3.56, -3.56, 15.06], [-5.66, -7.54, 15.23], [-1.17, -12.89, 16.02], [3.76, -4.05, 16.73], [1.73, -2.31, 17.52], [6.03, -6.29, 17.69], [-3.02, -7.82, 17.98], [2.73, -3.64, 18.08], [4.37, -6.54, 18.17], [-6.29, -8.07, 18.46], [-0.74, -12.05, 18.64], [-3.63, -10.32, 19.42], [1.3, -1.47, 20.13], [6.62, -6.82, 21.02], [3.57, -3.71, 21.09], [4.34, -5.22, 21.58], [-2.27, -8.12, 21.4], [1.92, -3.96, 21.6], [-1.37, -12.55, 21.94], [-3.16, -9.47, 22.05], [-6.07, -7.73, 22.79], [-1.16, -12.96, 23.64], [-2.42, -11.15, 25.65], [-5.93, -8.41, 24.35], [2.5, -2.72, 24.51], [5.4, -5.72, 25.14], [-2.66, -8.38, 25.39], [-3.72, -9.85, 25.89], [4.01, -6.75, 25.36], [-0.85, -13.08, 26.47], [1.52, -12.23, 6.56], [-0.45, -10.13, 7.27], [-3.44, -7.1, 8.66], [2.32, -8.38, 7.86], [0.6, -11.5, 7.72], [-0.18, -7.35, 8.41], [-1.0, -8.9, 8.31], [-3.0, -5.46, 8.72], [1.4, -10.81, 9.2], [-1.03, -9.37, 10.02], [1.8, -7.45, 10.62], [1.16, -11.42, 10.79], [-5.39, -5.86, 11.09], [2.81, -8.88, 11.26], [-0.42, -11.7, 11.48], [-3.77, -6.08, 11.68], [1.73, -10.11, 11.83], [-1.17, -8.38, 12.61], [-3.63, -6.62, 13.32], [1.73, -11.97, 14.11], [-1.36, -8.86, 14.29], [-0.56, -10.39, 14.58], [-4.66, -6.21, 14.67], [1.91, -9.11, 14.77], [1.1, -10.64, 15.06], [-0.74, -7.54, 15.23], [-3.63, -5.81, 16.02], [1.3, -11.13, 16.73], [-0.74, -9.4, 17.52], [-3.83, -6.29, 17.69], [1.91, -7.82, 17.98], [0.26, -10.72, 18.08], [-5.49, -6.54, 18.17], [-1.36, -8.07, 18.46], [-3.2, -4.97, 18.64], [1.3, -10.32, 19.42], [-1.17, -8.56, 20.13], [-3.31, -6.82, 20.88], [1.07, -10.79, 21.08], [1.87, -12.3, 21.46], [2.72, -8.2, 21.46], [-0.59, -11.04, 21.57], [-3.85, -5.48, 21.86], [1.7, -9.48, 22.04], [-1.38, -7.48, 22.77], [-3.69, -5.97, 23.56], [1.57, -11.39, 24.44], [-1.24, -8.12, 24.36], [-0.23, -9.49, 24.26], [-4.7, -5.54, 24.9], [2.19, -8.79, 25.5], [0.8, -10.16, 25.55], [-5.39, -7.11, 25.5], [-3.74, -5.05, 26.3], [1.87, -10.18, 38.1], [-1.08, -8.76, 38.24], [0.39, -13.02, 34.92], [1.87, -10.19, 34.88], [1.74, -10.2, 31.52], [0.25, -13.03, 31.62], [0.26, -0.71, 27.47], [-5.58, -5.41, 29.02], [-1.09, -1.68, 38.1], [3.35, -7.35, 38.24], [-2.57, -4.52, 34.92], [-1.08, -1.69, 34.88], [-1.21, -1.77, 31.49], [-2.66, -4.58, 31.71], [-2.53, -6.8, 27.27], [-1.32, -4.05, 28.94], [0.39, -5.93, 38.1], [-2.56, -4.52, 38.24], [-1.09, -8.77, 34.92], [0.39, -5.94, 34.88], [0.22, -5.97, 31.71], [-1.22, -8.84, 31.58], [-1.12, -11.2, 27.94], [0.18, -8.33, 28.87], [-2.56, -11.6, 38.1], [1.87, -3.1, 38.24], [3.34, -7.35, 34.92], [-2.56, -11.6, 34.88], [4.63, -4.57, 31.64], [3.23, -7.38, 31.63], [3.38, -9.92, 27.38], [4.61, -7.0, 28.92], [-4.04, -7.35, 38.1], [0.39, -13.01, 38.24], [1.87, -3.1, 34.92], [-4.04, -7.36, 34.88], [-4.2, -7.38, 31.52], [1.77, -3.16, 31.63], [1.77, -5.47, 28.3], [-4.3, -9.6, 28.59]], "relaxed_positions_A": [[-0.94, -5.15, 6.56], [-2.91, -3.05, 7.27], [1.49, -7.1, 8.66], [-0.14, -1.3, 7.86], [-1.86, -4.42, 7.72], [4.75, -7.35, 8.41], [3.93, -8.9, 8.31], [1.93, -5.46, 8.72], [-1.06, -3.73, 9.2], [3.9, -9.37, 10.02], [6.73, -7.45, 10.62], [-1.31, -4.34, 10.79], [-0.46, -5.86, 11.09], [0.34, -1.8, 11.26], [-2.89, -4.62, 11.48], [1.15, -6.08, 11.68], [-0.74, -3.03, 11.83], [3.76, -8.38, 12.61], [1.3, -6.62, 13.32], [-0.74, -4.89, 14.11], [3.56, -8.86, 14.29], [-3.02, -3.31, 14.58], [0.26, -6.21, 14.67], [-0.56, -2.03, 14.77], [-1.36, -3.56, 15.06], [4.19, -7.54, 15.23], [1.3, -5.81, 16.02], [-1.17, -4.05, 16.73], [4.19, -9.4, 17.52], [1.1, -6.29, 17.69], [-0.56, -0.74, 17.98], [-2.2, -3.64, 18.08], [-0.56, -6.54, 18.17], [3.56, -8.07, 18.46], [1.73, -4.97, 18.64], [-1.17, -3.23, 19.42], [3.76, -8.56, 20.13], [1.78, -6.82, 20.91], [-1.35, -3.73, 21.1], [-0.52, -5.25, 21.35], [0.26, -1.08, 21.48], [-3.01, -4.0, 21.58], [1.13, -5.5, 21.84], [-0.73, -2.4, 22.04], [3.8, -7.88, 22.83], [1.34, -6.07, 23.48], [-0.54, -4.14, 24.37], [3.65, -8.23, 24.52], [4.71, -9.49, 25.16], [0.47, -5.47, 24.88], [0.01, -1.58, 25.31], [-1.07, -3.08, 25.74], [-0.63, -6.78, 25.42], [1.47, -5.1, 26.22], [3.99, -5.15, 6.56], [2.02, -3.05, 7.27], [6.42, -7.1, 8.66], [-2.61, -8.38, 7.86], [3.07, -4.42, 7.72], [-5.11, -7.35, 8.41], [1.46, -1.82, 8.31], [-0.54, -12.54, 8.72], [3.87, -3.73, 9.2], [1.43, -2.28, 10.02], [-3.12, -7.45, 10.62], [3.62, -4.34, 10.79], [4.47, -5.86, 11.09], [-2.12, -8.88, 11.26], [2.04, -4.62, 11.48], [6.08, -6.08, 11.68], [-3.2, -10.11, 11.83], [1.3, -1.3, 12.61], [6.22, -6.62, 13.32], [4.19, -4.89, 14.11], [1.1, -1.78, 14.29], [1.91, -3.31, 14.58], [5.19, -6.21, 14.67], [-3.02, -9.11, 14.77], [3.56, -3.56, 15.06], [-5.66, -7.54, 15.23], [-1.17, -12.89, 16.02], [3.76, -4.05, 16.73], [1.73, -2.31, 17.52], [6.03, -6.29, 17.69], [-3.02, -7.82, 17.98], [2.73, -3.64, 18.08], [4.37, -6.54, 18.17], [-6.29, -8.07, 18.46], [-0.74, -12.05, 18.64], [-3.63, -10.32, 19.42], [1.3, -1.47, 20.13], [6.62, -6.82, 21.03], [3.57, -3.7, 21.1], [4.35, -5.22, 21.53], [-2.23, -8.11, 21.44], [1.91, -3.96, 21.57], [-1.37, -12.55, 21.96], [-3.16, -9.47, 22.04], [-6.07, -7.76, 22.8], [-1.16, -12.95, 23.65], [-2.42, -11.13, 25.69], [-5.89, -8.41, 24.4], [2.57, -2.7, 24.47], [5.45, -5.68, 25.19], [-2.64, -8.35, 25.4], [-3.69, -9.82, 25.88], [4.06, -6.72, 25.34], [-0.77, -13.04, 26.47], [1.52, -12.23, 6.56], [-0.45, -10.13, 7.27], [-3.44, -7.1, 8.66], [2.32, -8.38, 7.86], [0.6, -11.5, 7.72], [-0.18, -7.35, 8.41], [-1.0, -8.9, 8.31], [-3.0, -5.46, 8.72], [1.4, -10.81, 9.2], [-1.03, -9.37, 10.02], [1.8, -7.45, 10.62], [1.16, -11.42, 10.79], [-5.39, -5.86, 11.09], [2.81, -8.88, 11.26], [-0.42, -11.7, 11.48], [-3.77, -6.08, 11.68], [1.73, -10.11, 11.83], [-1.17, -8.38, 12.61], [-3.63, -6.62, 13.32], [1.73, -11.97, 14.11], [-1.36, -8.86, 14.29], [-0.56, -10.39, 14.58], [-4.66, -6.21, 14.67], [1.91, -9.11, 14.77], [1.1, -10.64, 15.06], [-0.74, -7.54, 15.23], [-3.63, -5.81, 16.02], [1.3, -11.13, 16.73], [-0.74, -9.4, 17.52], [-3.83, -6.29, 17.69], [1.91, -7.82, 17.98], [0.26, -10.72, 18.08], [-5.49, -6.54, 18.17], [-1.36, -8.07, 18.46], [-3.2, -4.97, 18.64], [1.3, -10.32, 19.42], [-1.17, -8.56, 20.13], [-3.25, -6.83, 20.82], [1.08, -10.8, 21.09], [1.89, -12.33, 21.34], [2.73, -8.18, 21.48], [-0.58, -11.06, 21.55], [-3.85, -5.52, 21.81], [1.71, -9.48, 22.03], [-1.3, -7.52, 22.79], [-3.68, -6.09, 23.45], [1.69, -11.42, 24.32], [-1.2, -8.13, 24.41], [-0.25, -9.56, 24.28], [-4.58, -5.55, 24.85], [2.21, -8.78, 25.36], [0.92, -10.21, 25.46], [-5.33, -7.07, 25.47], [-3.48, -5.05, 26.1], [1.56, -10.31, 38.15], [-1.39, -8.9, 38.28], [0.08, -13.15, 34.96], [1.57, -10.32, 34.93], [1.43, -10.35, 31.48], [-0.05, -13.14, 31.76], [0.34, -0.65, 27.57], [-5.33, -5.38, 28.92], [-1.39, -1.82, 38.15], [3.04, -7.48, 38.28], [-2.88, -4.66, 34.96], [-1.39, -1.83, 34.93], [-1.4, -1.81, 31.61], [-2.85, -4.64, 31.67], [-2.5, -6.75, 27.4], [-1.31, -4.01, 28.96], [0.09, -6.07, 38.15], [-2.87, -4.65, 38.28], [-1.4, -8.9, 34.96], [0.09, -6.07, 34.93], [-0.02, -6.14, 31.67], [-1.56, -8.94, 31.52], [-1.01, -11.2, 28.04], [0.43, -8.34, 28.65], [-2.87, -11.73, 38.15], [1.57, -3.23, 38.28], [3.04, -7.49, 34.96], [-2.87, -11.74, 34.93], [4.45, -4.69, 31.72], [2.99, -7.52, 31.61], [3.37, -9.91, 27.39], [4.65, -7.02, 28.92], [-4.35, -7.48, 38.15], [0.09, -13.15, 38.28], [1.56, -3.24, 34.96], [-4.35, -7.49, 34.93], [-4.49, -7.44, 31.59], [1.56, -3.28, 31.59], [1.8, -5.46, 28.34], [-4.14, -9.58, 28.55]], "largest_force_eV_per_A": 0.057}, "notes_on_the_results": {"warnings": ["Alone, the slab of GeO₂ has states deep in its gap, as a face that isn't fully reconstructed does. Its bare levels, the dipole and the work may therefore be far from a real surface's, and so may the line-up where the crystals hardly bond.", "The Fermi level has reached r²SCAN's own conduction band, whose carriers hold it back, so the barriers are less sure. The edges are read just behind the relaxed atoms.", "LaBi has few states at its Fermi level, which its faces, strain or doping can therefore move, and it's calculated without spin–orbit coupling. On this k-mesh its slab shows a gap of 0.16 eV, within which that level is unsure, and the standard errors allow half of it.", "The joined cell has rearranged, moving an atom of O in GeO₂ by 1.6 Å and an atom of La in LaBi by 2.6 Å, and another search could end elsewhere.", "Alone, the slab of GeO₂ has rearranged, moving an atom of O by 2.0 Å. Its bare levels are that slab's, and the work is measured against it.", "The method joins the film to the table's slab again only where under 0.5 J/m² of work is left, so this joined cell is the search's own, and may not be the lowest. A lower one would have a higher work, and could have another line-up and dipole.", "The comparison with measurements had each search's own bare slabs and joined cell, so it doesn't test a work that is found this way."]}, "run_times": ["structure search with the learned potential PET-MAD and D3 (202 atoms): 775 s on 16 vCPUs (AMD EPYC).", "r²SCAN+rVV10 potentials and edges of a bulk crystal in our DFT code (9 atoms): 4 s on 16 vCPUs (AMD EPYC).", "HSE06 band edges of a bulk crystal in our DFT code (9 atoms): 9 s on 16 vCPUs (AMD EPYC).", "r²SCAN+rVV10 relaxation of a slab in our DFT code, 3 runs (40 to 202 atoms): 142 to 1,045 s each on 16 vCPUs (Intel Xeon).", "r²SCAN+rVV10 single point of a slab in our DFT code (202 atoms): 558 s on 60 vCPUs (Intel Xeon).", "r²SCAN+rVV10 single point of a slab in our DFT code, 2 runs (40 to 162 atoms): 142 to 275 s each on 16 vCPUs (Intel Xeon).", "r²SCAN+rVV10 single point of the table's slab in our DFT code (162 atoms): 187 s on 16 vCPUs (Intel Xeon).", "HSE06 band edges of GeO₂, at listed points and over the zone, in our DFT code (9 atoms): 12 s on 16 vCPUs (Intel Xeon)."]}